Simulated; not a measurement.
{"material": "Fd-3m LaPt₂(111) on R-3m KLaTe₂(0001)", "family": "metals on semiconductors and insulators", "design": {"substrate": "KLaTe2", "film": "LaPt2", "fit": 1}, "method": "One abrupt interface between two stoichiometric slabs in vacuum, at 0 K, with the film strained to the substrate. Indices are on the axes of each space group's standard setting. Each crystal was relaxed beforehand in r²SCAN+rVV10 in VASP. The learned potential PET-MAD ranked its faces and endings, and with D3 chose the arrangement, and but for magnetic metals and some other magnets set the film's thinning and inner displacements and each slab's far face, which DFT holds as they are. r²SCAN+rVV10 in our DFT code (PAW, 480 eV, dipole correction) relaxed up to 6 Å on each side of the interface, and the same atoms of each slab alone, for up to three pairs of endings. The values are those of the pair with the highest work of separation less the cost of its two cuts, which is the potential's less what the bare slabs gain in DFT. Band edges are those of the unstrained bulk crystals in HSE06, plus any spin–orbit shift from r²SCAN in VASP, lined up by the atoms' potentials in each slab's middle, and followed to the interface along any field there.", "check_against_measurements": {"summary": "The barriers were compared with published measurements on 249 pairs, whatever face was measured and with a pair's two barriers related by its measured gap, and were 0.45 eV off for electrons and 0.53 for holes (root mean square), with the largest misses on wide gaps. Their differences between two substrates under one metal beat predicting none, though for electrons only narrowly without the gaps of over 5 eV, but those between two metals on one substrate didn't: they were 0.44 eV off against 0.38, though 70% of those measured at 0.2 eV or more had the right sign. The works were compared with those of 62 pairs, mostly from liquid drops on ceramics or glass and then raised by 28% (the median by which the solid metals' calculated surface energies exceed their liquids' measured surface tensions), and were 0.76 J/m² too high on average, most of all on nitrides, SiC and diamond, and their differences were worse than predicting none (1.04 against 0.54 J/m²). The dipole is unchecked. Where two metals' barriers were calculated to differ by 0.65 eV or more, the measured difference was typically a third of that, so a ranking of metals is the calculation's, and may not hold in real contacts. The 25 electron barriers that were calculated at 0.6 eV or less, with 1.5 eV or more for holes, were 0.5 eV too low on average. About a fifth of the library was added after this comparison: most of its magnets, ordered alloys and semimetals, every crystal of over 24 atoms, and those with Pr, Nd or a noble gas. Eleven electron barriers with those metals, seven of them Cr's, were then 0.77 eV off, or 0.43 without Cr on BN, which was 2.2 eV too low. Three more were stopped unfinished.", "properties": {"electron barrier": {"bar": "missed, with an error in a change of substrate of 0.63 eV, against a bar of 0.40 and 1.31 for predicting no change", "least_change_taken_as_resolved": "0.65 eV"}, "hole barrier": {"bar": "missed, with an error in a change of substrate of 0.80 eV, against a bar of 0.40 and 1.71 for predicting no change", "least_change_taken_as_resolved": "0.8 eV"}}, "failed": {"a barrier's change between two metals on one substrate": "an error of 0.44 eV, against a bar of 0.40 and 0.38 for predicting no change", "work of separation": "an error in a change of 1.04 J/m², against a bar of 0.45 and 0.54 for predicting no change"}}, "known_limit": "Against measurements of liquid metals on crystals with a gap, this method's works of separation did worse than predicting no change. They are those of ideal, clean faces, and can be many times the measured ones, above all on diamond, SiC and nitrides. Our DFT code often warns that a k-mesh, which is shifted off Γ, lacks the crystal's symmetry. For 107 bulk crystals with that warning, the HSE06 gaps were within 0.1 eV of VASP's. Its effect on the slabs is untested.", "warnings": ["Nothing tests how far the two crystals would react in time, or whether this interface could be grown. Other faces, endings or oxygen contents can give very different values."], "caution": "Some of these results are doubtful; see the notes after them.", "substrate": {"formula": "KLaTe2", "space_group": "R-3m", "lattice_lengths_A": [4.692, 4.692, 24.261], "face": "(0001)", "cells_in_the_ending": 2, "outer_planes_before_relaxing": "K, Te₂ at 2.3 Å", "on_the_relaxed_bare_face": "each element's outermost atom lies at a depth of 0.0 Å for K, 1.9 Å for Te and 3.7 Å for La", "hse06_gap_eV": 1.96, "r2scan_rvv10_gap_without_spin_orbit_coupling_eV": 1.93, "spin_orbit_coupling_included": true, "bare_ionisation_energy_eV": 2.62, "bare_electron_affinity_eV": 0.66}, "film": {"formula": "LaPt2", "space_group": "Fd-3m", "lattice_lengths_A": [7.801, 7.801, 7.801], "face": "(111)", "cells_in_the_ending": 1, "outer_planes_before_relaxing": "Pt, La at 0.6 Å, Pt₃ at 2.3 Å", "on_the_relaxed_bare_face": "each element's outermost atom lies at a depth of 0.0 Å for La and 0.7 Å for Pt", "note": "The lattice lengths are the unstrained crystal's, and the bare levels the strained film's.", "bare_work_function_eV": 3.6}, "fit": "3 cells of LaPt₂(111) on 4 of KLaTe₂(0001), with [11-2] along [1-210], in 76.3 Å² and 102 atoms; the film is strained by −1.8% and −1.8% in the plane and +1.8% along its normal", "values": {"electron_barrier_eV": 0.15, "hole_barrier_eV": 1.81, "work_of_separation_J_per_m2": 0.93, "shortest_distance_across_A": 2.65, "interface_dipole_eV": 2.79}, "standard_errors": {"work_of_separation_J_per_m2": 0.06, "electron_barrier_eV": 0.2, "hole_barrier_eV": 0.2, "interface_dipole_eV": 0.63, "shortest_distance_across_A": 0.16}, "definitions": {"electron_barrier_eV": "The substrate's conduction edge less the Fermi level.", "hole_barrier_eV": "The Fermi level less the substrate's valence edge.", "work_of_separation_J_per_m2": "The energy to part the interface into two relaxed slabs, with the film still strained.", "shortest_distance_across_A": "The shortest distance between an atom of the substrate and one of the film.", "interface_dipole_eV": "How far joining raises the film's levels against the substrate's, from where a common vacuum level puts them.", "standard_errors": "Rough allowances for tied endings, a field in a slab, charge in r²SCAN's bands or a semimetal's gap on the k-mesh. They aren't statistical, and leave out the method's own error."}, "search": ["the learned potential PET-MAD, with D3's dispersion, relaxed 30 placings of 3 pairs of endings, and has a work of separation of 1.14 J/m² for this one", "KLaTe₂(0001) is made neutral by a partly filled outer plane, and ends, before relaxing and in 2 cells of its face, in K, Te₂ at 2.3 Å", "LaPt₂ ends, before relaxing and in one cell of its face, in Pt, La at 0.6 Å, Pt₃ at 2.3 Å"], "other_endings": ["in the same DFT with LaPt₂ ending in La, Pt₃ at 1.7 Å, which ranks 0.12 J/m² behind: electron barrier 0.13 eV, hole barrier 1.83 eV, dipole +1.60 eV and work of separation 0.81 J/m², with a bare work function of 2.38 eV for LaPt₂ and Pt–K nearest across (its joined cell's furthest atom, of La, moved 2.84 Å; less sure, for charge in r²SCAN's own bands and a rearranged joined cell)", "another pair of endings ties with the first, in this ranking or in the potential's alone, so its values could have come first"], "bonding": "shortest distance across 2.65 Å (Pt–Te, the film's atom first); contacts within 1.17 times their covalent radii and 0.7 Å of both atoms' shortest: Pt–Te 3.9 per nm² at 2.65–2.71 Å, Pt–K 10.5 per nm² at 3.11–3.34 Å, La–Te 1.3 per nm² at 3.35 Å, La–K 3.9 per nm² at 3.70–3.71 Å", "structure": {"cell_A": [[-9.383, 0.0, 0.0], [4.692, -8.126, 0.0], [0.0, 0.0, 50.4]], "symbols": "K Te Te La La Te Te K K Te Te La La Te Te K K Te Te La La Te Te K K Te Te La La Te Te K K Te Te La La Te Te K K Te Te La La Te Te K La Pt Pt Pt La Pt La Pt Pt Pt La Pt La Pt Pt Pt La Pt La Pt Pt Pt La Pt La Pt Pt Pt La Pt La Pt Pt Pt La Pt La Pt Pt Pt La Pt La Pt Pt Pt La Pt La Pt Pt Pt La Pt", "substrate_atoms": 48, "positions_from_the_learned_potential_A": [[-2.37, -4.08, 6.61], [-4.71, -5.43, 8.54], [0.01, -5.41, 8.5], [0.02, -2.7, 10.28], [-2.37, -6.79, 10.31], [-2.35, -4.06, 12.06], [-4.69, -8.13, 12.06], [-0.0, -5.42, 14.33], [-4.69, -5.42, 14.33], [-2.35, -6.77, 16.59], [-0.0, -2.71, 16.59], [2.35, -4.06, 18.37], [-2.35, -4.06, 18.37], [0.0, -5.42, 20.15], [-4.69, -5.42, 20.15], [-0.0, -2.71, 22.41], [-2.35, -6.77, 22.41], [-2.35, -4.06, 24.68], [2.35, -4.06, 24.68], [-4.71, -5.38, 26.42], [0.03, -5.43, 26.37], [-0.06, -2.83, 28.29], [-2.36, -6.81, 27.97], [-3.15, -4.66, 30.29], [-4.72, -0.02, 6.61], [-7.05, -1.37, 8.54], [-2.33, -1.35, 8.5], [2.36, -6.77, 10.28], [-4.71, -2.72, 10.31], [0.0, -8.13, 12.06], [-7.04, -4.06, 12.06], [-2.35, -1.35, 14.33], [-7.04, -1.35, 14.33], [-4.69, -2.71, 16.59], [2.35, -6.77, 16.59], [4.69, -8.13, 18.37], [-0.0, -8.13, 18.37], [-2.35, -1.35, 20.15], [-7.04, -1.35, 20.15], [2.35, -6.77, 22.41], [-4.69, -2.71, 22.41], [-4.69, -0.0, 24.68], [-0.0, -0.0, 24.68], [-7.05, -1.39, 26.37], [-2.34, -1.34, 26.43], [2.55, -6.81, 28.39], [-4.76, -2.45, 28.4], [-0.16, -6.43, 30.33], [0.93, -6.35, 43.79], [-1.4, -2.3, 42.24], [-3.76, -0.94, 42.25], [3.29, -7.7, 42.25], [0.93, -6.35, 40.48], [-2.2, -0.94, 39.94], [-5.33, -0.93, 39.35], [1.72, -7.71, 37.66], [-0.63, -6.36, 37.66], [-2.98, -2.29, 37.66], [-5.39, -0.84, 35.94], [0.89, -6.36, 35.39], [-2.21, -0.96, 34.8], [0.21, -4.95, 33.07], [2.45, -6.42, 33.18], [0.19, -7.82, 33.11], [-2.53, -1.09, 31.19], [-5.51, -1.48, 30.79], [-8.45, -0.93, 43.79], [-6.1, -5.01, 42.24], [0.93, -3.65, 42.25], [-6.09, -2.29, 42.25], [-8.45, -0.94, 40.48], [-6.89, -3.65, 39.94], [-0.63, -3.64, 39.35], [-7.67, -2.29, 37.66], [-0.63, -0.94, 37.66], [1.72, -5.0, 37.66], [-0.69, -3.76, 35.95], [-8.41, -0.88, 35.4], [-6.9, -3.66, 34.77], [-4.62, -7.75, 33.08], [-6.89, -1.02, 33.06], [0.14, -2.29, 33.27], [-6.84, -4.01, 31.13], [-0.35, -3.17, 30.87], [-3.76, -3.64, 43.79], [-1.4, -7.72, 42.24], [-3.76, -6.35, 42.25], [-1.4, -5.0, 42.25], [-3.76, -3.64, 40.48], [-2.2, -6.36, 39.94], [-5.33, -6.35, 39.35], [-2.98, -5.0, 37.66], [-5.32, -3.65, 37.66], [-2.98, -7.71, 37.66], [-5.21, -6.36, 35.94], [-3.74, -3.7, 35.38], [-2.2, -6.35, 34.08], [-4.59, -2.37, 33.18], [-2.19, -3.56, 33.07], [-4.65, -5.03, 33.07], [-8.24, -0.53, 30.46], [3.72, -6.73, 30.8]], "relaxed_positions_A": [[-2.37, -4.08, 6.61], [-4.71, -5.43, 8.54], [0.01, -5.41, 8.5], [0.02, -2.7, 10.28], [-2.37, -6.79, 10.31], [-2.35, -4.06, 12.06], [-4.69, -8.13, 12.06], [0.0, -5.42, 14.33], [-4.69, -5.42, 14.33], [-2.35, -6.77, 16.59], [0.0, -2.71, 16.59], [2.35, -4.06, 18.37], [-2.35, -4.06, 18.37], [0.0, -5.42, 20.15], [-4.69, -5.42, 20.15], [0.0, -2.71, 22.41], [-2.35, -6.77, 22.41], [-2.35, -4.06, 24.68], [2.35, -4.06, 24.68], [-4.72, -5.37, 26.44], [0.02, -5.44, 26.39], [-0.02, -2.84, 28.29], [-2.37, -6.83, 28.0], [-3.17, -4.68, 30.31], [-4.72, -0.02, 6.61], [-7.05, -1.37, 8.54], [-2.33, -1.35, 8.5], [2.36, -6.77, 10.28], [-4.71, -2.72, 10.31], [0.0, -8.13, 12.06], [-7.04, -4.06, 12.06], [-2.35, -1.35, 14.33], [-7.04, -1.35, 14.33], [-4.69, -2.71, 16.59], [2.35, -6.77, 16.59], [4.69, -8.13, 18.37], [0.0, -8.13, 18.37], [-2.35, -1.35, 20.15], [-7.04, -1.35, 20.15], [2.35, -6.77, 22.41], [-4.69, -2.71, 22.41], [-4.69, 0.0, 24.68], [0.0, 0.0, 24.68], [-7.06, -1.4, 26.4], [-2.34, -1.33, 26.48], [2.52, -6.78, 28.41], [-4.74, -2.49, 28.39], [-0.2, -6.5, 30.37], [0.93, -6.32, 43.81], [-1.4, -2.27, 42.27], [-3.76, -0.91, 42.28], [3.29, -7.67, 42.27], [0.93, -6.32, 40.5], [-2.2, -0.91, 39.96], [-5.32, -0.9, 39.38], [1.72, -7.68, 37.68], [-0.63, -6.33, 37.69], [-2.98, -2.26, 37.68], [-5.37, -0.84, 36.0], [0.91, -6.3, 35.41], [-2.2, -0.93, 34.82], [0.2, -4.93, 33.09], [2.44, -6.41, 33.2], [0.17, -7.78, 33.18], [-2.58, -1.13, 31.23], [-5.58, -1.54, 30.78], [-8.45, -0.9, 43.81], [-6.09, -4.98, 42.27], [0.93, -3.61, 42.28], [-6.09, -2.26, 42.27], [-8.45, -0.9, 40.5], [-6.89, -3.62, 39.96], [-0.63, -3.61, 39.38], [-7.67, -2.26, 37.68], [-0.63, -0.91, 37.69], [1.72, -4.97, 37.68], [-0.67, -3.69, 35.99], [-8.42, -0.88, 35.42], [-6.89, -3.63, 34.76], [-4.62, -7.71, 33.15], [-6.89, -0.97, 33.1], [0.14, -2.26, 33.27], [-6.9, -4.06, 31.09], [-0.39, -3.2, 30.89], [-3.76, -3.61, 43.81], [-1.4, -7.69, 42.27], [-3.76, -6.32, 42.28], [-1.4, -4.96, 42.27], [-3.76, -3.61, 40.5], [-2.2, -6.32, 39.96], [-5.32, -6.32, 39.38], [-2.97, -4.97, 37.68], [-5.32, -3.62, 37.69], [-2.98, -7.68, 37.68], [-5.24, -6.32, 35.99], [-3.75, -3.65, 35.4], [-2.2, -6.32, 34.26], [-4.6, -2.34, 33.19], [-2.19, -3.55, 33.09], [-4.65, -4.99, 33.08], [-8.31, -0.56, 30.49], [3.7, -6.75, 30.83]], "largest_force_eV_per_A": 0.029}, "notes_on_the_results": {"warnings": ["KLaTe₂'s bare levels, and so the dipole, are those of its partly filled plane, and may be far from a real surface's. So may the line-up, where the crystals hardly bond.", "The Fermi level has reached r²SCAN's own conduction band, whose carriers hold it back, so the barriers are less sure. The edges are read just behind the relaxed atoms.", "The joined cell has rearranged, moving an atom of K in KLaTe₂ by 1.6 Å and an atom of La in LaPt₂ by 2.9 Å, and another search could end elsewhere.", "Alone, the slab of LaPt₂ has rearranged, moving an atom of La by 3.4 Å, much as in the joined cell. Its bare levels are that slab's, and the work is measured against it."]}, "run_times": ["structure search with the learned potential PET-MAD and D3 (102 atoms): 244 s on 16 vCPUs (AMD EPYC).", "r²SCAN+rVV10 potentials and edges of a bulk crystal in our DFT code (4 atoms): 5 s on 16 vCPUs (AMD EPYC).", "HSE06 band edges of a bulk crystal in our DFT code (4 atoms): 9 s on 16 vCPUs (AMD EPYC).", "r²SCAN+rVV10 relaxation of a slab in our DFT code, 3 runs (54 to 102 atoms): 139 to 1,887 s each on 16 vCPUs (AMD EPYC, Intel Xeon).", "r²SCAN+rVV10 single point of a slab in our DFT code, 3 runs (54 to 102 atoms): 241 to 3,780 s each on 16 vCPUs (AMD EPYC).", "r²SCAN+rVV10 relaxation of a slab in our DFT code, 2 runs (48 to 102 atoms): 41 to 289 s each on 16 vCPUs (AMD EPYC).", "r²SCAN+rVV10 single point of a slab in our DFT code, 2 runs (48 to 102 atoms): 94 to 327 s each on 16 vCPUs (AMD EPYC, Intel Xeon)."]}